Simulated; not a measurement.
{"series": "Ordered monolayers: R–SH → RS* + ½ H₂; bare Ir(111); 2.62 molecules per nm²", "what_changes": "the tail", "about": "These values are gathered from the members' own records, and the series may have further members that aren't given here. A pair of members is compared in the methods that have both. The methods disagree on it if two put it in opposite orders, each by more than any stated margin, and it's otherwise too close to tell if one is within that margin. Signs are counted likewise. A percentage is null where the mean size is within the margin. Agreement between methods doesn't show that they're right.", "quantities": [{"quantity": "the energy of the equation, per molecule, in eV", "methods_and_checks": ["Plane-wave PAW DFT in VASP 6.6.1, at 0 K with no vibrations. rev-vdW-DF2 relaxed the structures, and r²SCAN+rVV10, optB88-vdW and BEEF-vdW are single points on those. These calculations missed our marks against measured monolayers, as their changes of work function are off by 69 to 87%, mostly too negative, and their energies are unchecked. A second, harder search of 55 random layers found a packing over 0.1 eV lower for 3 of them, by up to 0.3 eV (16%). It moved their changes of work function, which depend strongly on the packing, by about 0.14 eV (12%) on average, and by up to 1.6 eV."], "members": [{"member": "R = 1H,1H,2H,2H-perfluorohexyl", "rev-vdW-DF2": -2.24, "r²SCAN+rVV10": -2.46, "optB88-vdW": -2.39, "BEEF-vdW": -1.88}, {"member": "R = pentafluorophenyl", "note": "A ring has leant over, and binds the metal through its own carbons, so its values are unlike an upright layer's, which in BEEF-vdW is often the lower.", "rev-vdW-DF2": -2.34, "r²SCAN+rVV10": -2.71, "optB88-vdW": -2.18, "BEEF-vdW": -1.5}, {"member": "R = 1H,1H,2H,2H-perfluorodecyl", "rev-vdW-DF2": -2.47, "r²SCAN+rVV10": -2.77, "optB88-vdW": -2.83, "BEEF-vdW": -2.25}], "agreement": {"margin": 0.1, "all methods": {"on_each_member's_sign": {"agree": 3, "disagree": 0}, "on_each_pair's_order": {"agree": 1, "disagree": 1, "too_close_to_tell": 1}}, "r²SCAN+rVV10 against rev-vdW-DF2": {"on_each_member's_sign": {"agree": 3, "disagree": 0}, "on_each_pair's_order": {"agree": 1, "disagree": 0, "too_close_to_tell": 2}, "mean_difference": -0.297, "mean_absolute_difference_as_percent_of_the_mean_size": 12.6, "mean_absolute_difference_in_changes_between_members_as_percent_of_their_mean_size": 65.2}, "optB88-vdW against rev-vdW-DF2": {"on_each_member's_sign": {"agree": 3, "disagree": 0}, "on_each_pair's_order": {"agree": 2, "disagree": 0, "too_close_to_tell": 1}, "mean_difference": -0.117, "mean_absolute_difference_as_percent_of_the_mean_size": 9.5, "mean_absolute_difference_in_changes_between_members_as_percent_of_their_mean_size": 226.1}, "BEEF-vdW against rev-vdW-DF2": {"on_each_member's_sign": {"agree": 3, "disagree": 0}, "on_each_pair's_order": {"agree": 2, "disagree": 0, "too_close_to_tell": 1}, "mean_difference": 0.473, "mean_absolute_difference_as_percent_of_the_mean_size": 20.1, "mean_absolute_difference_in_changes_between_members_as_percent_of_their_mean_size": 269.6}}}, {"quantity": "the change of work function, in eV", "methods_and_checks": ["Plane-wave PAW DFT in VASP 6.6.1, at 0 K with no vibrations. rev-vdW-DF2 relaxed the structures, and r²SCAN+rVV10, optB88-vdW and BEEF-vdW are single points on those. These calculations missed our marks against measured monolayers, as their changes of work function are off by 69 to 87%, mostly too negative, and their energies are unchecked. A second, harder search of 55 random layers found a packing over 0.1 eV lower for 3 of them, by up to 0.3 eV (16%). It moved their changes of work function, which depend strongly on the packing, by about 0.14 eV (12%) on average, and by up to 1.6 eV."], "members": [{"member": "R = 1H,1H,2H,2H-perfluorohexyl", "rev-vdW-DF2": -0.54, "r²SCAN+rVV10": -0.51, "optB88-vdW": -0.49, "BEEF-vdW": -0.4}, {"member": "R = pentafluorophenyl", "note": "A ring has leant over, and binds the metal through its own carbons, so its values are unlike an upright layer's, which in BEEF-vdW is often the lower.", "rev-vdW-DF2": -0.29, "r²SCAN+rVV10": -0.28, "optB88-vdW": -0.22, "BEEF-vdW": -0.07}, {"member": "R = 1H,1H,2H,2H-perfluorodecyl", "rev-vdW-DF2": -0.59, "r²SCAN+rVV10": -0.56, "optB88-vdW": -0.55, "BEEF-vdW": -0.45}], "agreement": {"margin": 0.3, "all methods": {"on_each_member's_sign": {"agree": 2, "disagree": 0, "too_close_to_tell": 1}, "on_each_pair's_order": {"agree": 0, "disagree": 0, "too_close_to_tell": 3}}, "r²SCAN+rVV10 against rev-vdW-DF2": {"on_each_member's_sign": {"agree": 2, "disagree": 0, "too_close_to_tell": 1}, "on_each_pair's_order": {"agree": 0, "disagree": 0, "too_close_to_tell": 3}, "mean_difference": 0.0233, "mean_absolute_difference_as_percent_of_the_mean_size": 4.9, "mean_absolute_difference_in_changes_between_members_as_percent_of_their_mean_size": null}, "optB88-vdW against rev-vdW-DF2": {"on_each_member's_sign": {"agree": 2, "disagree": 0, "too_close_to_tell": 1}, "on_each_pair's_order": {"agree": 0, "disagree": 0, "too_close_to_tell": 3}, "mean_difference": 0.0533, "mean_absolute_difference_as_percent_of_the_mean_size": 11.3, "mean_absolute_difference_in_changes_between_members_as_percent_of_their_mean_size": null}, "BEEF-vdW against rev-vdW-DF2": {"on_each_member's_sign": {"agree": 2, "disagree": 0, "too_close_to_tell": 1}, "on_each_pair's_order": {"agree": 0, "disagree": 0, "too_close_to_tell": 3}, "mean_difference": 0.167, "mean_absolute_difference_as_percent_of_the_mean_size": 35.2, "mean_absolute_difference_in_changes_between_members_as_percent_of_their_mean_size": null}}}]}